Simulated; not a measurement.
{"formula": "CsGdBeF6", "space_group": "P2_1/m", "property": "Bader charges", "method": {"name": "r²SCAN, with Bader's analysis of the density", "program": "our DFT code", "known_error": "In our tests on over 100 crystals, our DFT code's and VASP's mean charges of an element differed by 0.01 e in the median, and by about 0.3 e at most, in perchlorates, where our DFT code's match a calculation with all the electrons."}, "notes": ["Sites are numbered by element in the order of the structure's list, and are given only where an element's atoms differ by 0.05 e or more.", "A Bader charge is not an oxidation state: in a salt it's usually smaller, and in an alloy it also counts how the atoms share the space.", "Our own script averages the atoms' charges, and gives any maximum of the density on a bond between two like atoms of a non-metal or metalloid to those atoms.", "The remaining notes are on the crystal's structure and ground state.", "The gap of a halide in r²SCAN is typically 25 to 35% too narrow, by our tests.", "r²SCAN can choose the wrong magnetic order, or give one to a crystal that really has none."], "caution": "The crystal's structure or ground state is in some doubt; see the notes after the results.", "structure": {"cell": {"a": 6.617, "b": 5.979, "c": 7.582, "beta": 114.88}, "sites": [["Cs", "2e", 0.1048, 0.25, 0.2297], ["Gd", "2e", 0.4031, 0.25, 0.8222], ["Be", "2e", 0.7656, 0.25, 0.5294], ["F", "2e", 0.0096, 0.25, 0.689], ["F", "2e", 0.6106, 0.25, 0.6356], ["F", "4f", 0.275, 0.5409, 0.6017], ["F", "4f", 0.3158, 0.5007, 0.0119]], "relaxed_in": "r²SCAN", "starting_structure": "a guess, made by putting other elements into another crystal's structure, and relaxing or resizing it with learned potentials"}, "values": {"mean_charges_e": {"Cs": 0.93, "Gd": 2.38, "Be": 1.78, "F": -0.85}, "charges_of_unlike_sites_e": {"F1": -0.87, "F2": -0.87, "F3": -0.87, "F4": -0.81}, "mean_basin_volumes_Å3": {"Cs": 33.0, "Gd": 13.7, "Be": 1.3, "F": 14.7}}, "ground_state": {"method": "r²SCAN", "program": "our DFT code", "energy_above_hull_meV_per_atom": 0, "magnetic_order": "ferromagnetic", "kind_of_order_is_decided_in_this_method": false}, "notes_on_the_results": {"notes": ["The remaining notes are on the crystal's structure and ground state.", "The magnetic order is undecided, since the lowest states are too close to rank with confidence."]}, "run_times": {"this_property": ["Our DFT code, r²SCAN single point with Bader charges (18 atoms, 150 k-points, spin-polarised): 24 s on 16 vCPUs (AMD EPYC)."]}}